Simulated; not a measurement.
{"formula": "RaCO3", "space_group": "Pnma", "property": "effective masses", "method": {"name": "r²SCAN without spin–orbit coupling or phonons, as the bare bands' conductivity masses, averaged over each edge's carriers at 300 K", "program": "The DFT code and BoltzTraP2 26.3.1"}, "notes": ["A carrier's mass is the harmonic mean over directions.", "The distance to the next band is the least at one k-point, among the states within 0.1 eV of the edge.", "The remaining notes are on the crystal's structure and ground state.", "Nearly all the compounds of Ra from which the hull is built are copies of like elements' compounds, so a missing competing phase is likelier than usual.", "The gap in r²SCAN is typically 20 to 30% too narrow, by our tests."], "caution": "Some of these results are doubtful; see the notes after them.", "structure": {"cell": {"a": 6.639, "b": 5.442, "c": 9.173}, "sites": [["Ra", "4c", 0.2462, 0.25, 0.0837], ["C", "4c", 0.0782, 0.25, 0.7446], ["O", "4c", 0.0842, 0.25, 0.604], ["O", "8d", 0.0783, 0.0446, 0.815]], "relaxed_in": "r²SCAN", "starting_structure": "a guess, made by putting other elements into another crystal's structure, with its cell estimated from like compounds, by learned potentials and a fit to DFT's volumes"}, "values": {"electron_mass_mₑ": 0.85, "electron_masses_by_direction_mₑ": {"along c": 0.69, "along b": 0.84, "along a": 1.1}, "electron_density_of_states_mass_mₑ": 0.95, "effective_density_of_conduction_states_at_300_K_per_cm3": 2.3e+19, "conduction_bottom_at": "Γ", "distance_to_the_next_conduction_band_eV": 0.05, "hole_mass_mₑ": 3.8, "hole_masses_by_direction_mₑ": {"along b": 2.1, "along c": 3.5, "along a": 27}, "hole_density_of_states_mass_mₑ": 5.0, "effective_density_of_valence_states_at_300_K_per_cm3": 2.8e+20, "valence_top_at": "Γ", "distance_to_the_next_valence_band_eV": 0.0}, "ground_state": {"method": "r²SCAN", "program": "dft", "energy_above_hull_meV_per_atom": 0, "magnetic_order": "none"}, "notes_on_the_results": {"on_the_method": {"known_error": "We have no test on bands as narrow as its holes', whose masses depend strongly on the functional, and whose real carriers often hop as small polarons, while in our tests the electrons' masses of 12 semiconductors were 8% off HSE06's."}}, "run_times": {"this_property": ["r²SCAN single point with band energies, 5 runs (20 atoms, 36 k-points): from 14 s (bands at 148 k-points) to 52 s (bands at 320 k-points) on 16 vCPUs, summing to 2.8 min.", "BoltzTraP2, band interpolation and Boltzmann transport (20 atoms, 6 bands, 310 irreducible k-points): 3 s on 4 vCPUs (Intel Xeon).", "Together these used 44 vCPU-minutes."]}}